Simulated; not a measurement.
{"series": "Diffusion of O as an interstitial along grain boundaries of CoAl (CsCl type)", "what_changes": "the boundary", "about": "These values are gathered from the members' own records, and the series may have further members that aren't given here. A pair of members is compared in the methods that have both. The methods disagree on it if two put it in opposite orders, each by more than any stated margin, and it's otherwise too close to tell if one is within that margin. Signs are counted likewise. A percentage is null where the mean size is within the margin. Agreement between methods doesn't show that they're right.", "quantities": [{"quantity": "migration barrier in the easiest direction, in eV", "methods_and_checks": ["Each migration barrier counts from the lowest state in its own cell, so a boundary that binds the mover can have a higher one than the crystal and still carry more. A migration barrier leaves out the cost of forming the defect. Antisites weren't sought beside a guest, while one of the host's own defects stands for any small group that was found with that atom less or more. Too few measurements could be compared to pass or fail our migration barriers in conducting compounds. The mean error of r²SCAN was 1.56 eV for 3 loosely measured activation energies of guests in films of TiN (205% of their size, with all of ours too high). Such measurements disagree widely, and a film may have open gaps between its grains."], "members": [{"member": "Σ3 (112)[1-10] symmetric tilt boundary"}, {"member": "Σ5 (310)[001] symmetric tilt boundary"}, {"member": "Σ9 (221)[1-10] symmetric tilt boundary"}]}, {"quantity": "segregation energy of the lowest state, in eV (negative where it's bound)", "methods_and_checks": ["Each migration barrier counts from the lowest state in its own cell, so a boundary that binds the mover can have a higher one than the crystal and still carry more. A migration barrier leaves out the cost of forming the defect. Antisites weren't sought beside a guest, while one of the host's own defects stands for any small group that was found with that atom less or more. Too few measurements could be compared to pass or fail our migration barriers in conducting compounds. The mean error of r²SCAN was 1.56 eV for 3 loosely measured activation energies of guests in films of TiN (205% of their size, with all of ours too high). Such measurements disagree widely, and a film may have open gaps between its grains."], "members": [{"member": "Σ3 (112)[1-10] symmetric tilt boundary"}, {"member": "Σ5 (310)[001] symmetric tilt boundary"}, {"member": "Σ9 (221)[1-10] symmetric tilt boundary"}]}, {"quantity": "migration barrier in the easiest direction less the perfect crystal's, in eV", "methods_and_checks": ["Each migration barrier counts from the lowest state in its own cell, so a boundary that binds the mover can have a higher one than the crystal and still carry more. A migration barrier leaves out the cost of forming the defect. Antisites weren't sought beside a guest, while one of the host's own defects stands for any small group that was found with that atom less or more. Too few measurements could be compared to pass or fail our migration barriers in conducting compounds. The mean error of r²SCAN was 1.56 eV for 3 loosely measured activation energies of guests in films of TiN (205% of their size, with all of ours too high). Such measurements disagree widely, and a film may have open gaps between its grains."], "members": [{"member": "Σ3 (112)[1-10] symmetric tilt boundary"}, {"member": "Σ5 (310)[001] symmetric tilt boundary"}, {"member": "Σ9 (221)[1-10] symmetric tilt boundary"}]}, {"quantity": "activation energy of that mover's dilute flux in the easiest direction less the perfect crystal's, in eV (with the segregation energy counted)", "methods_and_checks": ["Each migration barrier counts from the lowest state in its own cell, so a boundary that binds the mover can have a higher one than the crystal and still carry more. A migration barrier leaves out the cost of forming the defect. Antisites weren't sought beside a guest, while one of the host's own defects stands for any small group that was found with that atom less or more. Too few measurements could be compared to pass or fail our migration barriers in conducting compounds. The mean error of r²SCAN was 1.56 eV for 3 loosely measured activation energies of guests in films of TiN (205% of their size, with all of ours too high). Such measurements disagree widely, and a film may have open gaps between its grains."], "members": [{"member": "Σ3 (112)[1-10] symmetric tilt boundary"}, {"member": "Σ5 (310)[001] symmetric tilt boundary"}, {"member": "Σ9 (221)[1-10] symmetric tilt boundary"}]}]}